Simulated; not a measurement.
{"formula": "LaTiTa3O11", "space_group": "C2", "property": "elastic stiffness", "method": {"name": "r²SCAN, from the stresses under strains of about 1% with the atoms relaxed, at 0 K", "program": "dft", "known_error": "In our tests of r²SCAN on semiconductors and insulators without moments, the bulk modulus was typically 6% from the measured one (167 crystals), and the shear modulus 4%, mostly too high (57)."}, "notes": ["The constants are the independent ones, in Voigt's notation, with x along a and y in the plane of a and b.", "The first three moduli are a polycrystal's, as Hill's means of Reuss's and Voigt's bounds, and they give the sound speeds and the Debye temperature. The hydrostatic bulk modulus is a single crystal's, in the limit of zero pressure. The minimum conductivity is Cahill's estimate of what vibrations alone would carry in the same solid fully disordered, at high temperature, and isn't the crystal's.", "An elastically stable crystal can still have unstable vibrations.", "The values leave out spin–orbit coupling.", "The remaining notes are on the crystal's structure and ground state.", "In a wide-gap oxide of Ti, V, Nb, Ta, Mo or W, the gap in r²SCAN is typically 0 to 15% below the measured edge of absorption, by our tests."], "structure": {"cell": {"a": 6.113, "b": 10.95, "c": 12.292, "beta": 90.24}, "sites": [["La", "2a", 0, 0, 0], ["La", "2b", 0, 0.3336, 0.5], ["Ti", "4c", 0.168, 0.4944, 0.2512], ["Ta", "2a", 0, 0.3356, 0], ["Ta", "2b", 0, 0.0024, 0.5], ["Ta", "4c", 0.1335, 0.1627, 0.2487], ["Ta", "4c", 0.1771, 0.8409, 0.2504], ["O", "4c", 0.0028, 0.9938, 0.7867], ["O", "4c", 0.0077, 0.3313, 0.2864], ["O", "4c", 0.1018, 0.1928, 0.0924], ["O", "4c", 0.1062, 0.1368, 0.4085], ["O", "4c", 0.1079, 0.7721, 0.7478], ["O", "4c", 0.1242, 0.5394, 0.7517], ["O", "4c", 0.1543, 0.4483, 0.0948], ["O", "4c", 0.1591, 0.8822, 0.4068], ["O", "4c", 0.2319, 0.1641, 0.7497], ["O", "4c", 0.2369, 0.8477, 0.0924], ["O", "4c", 0.2414, 0.4818, 0.4049]], "relaxed_in": "r²SCAN", "starting_structure": "a guess, made by putting other elements into another crystal's structure, and relaxing or resizing it with learned potentials"}, "values": {"bulk_modulus_GPa": 184, "shear_modulus_GPa": 70.4, "young_modulus_GPa": 187, "poisson_ratio": 0.33, "elastically_stable": true, "elastic_constants_GPa": {"C11": 294, "C12": 148, "C13": 119, "C22": 229, "C23": 123, "C33": 370, "C44": 93.7, "C55": 91.4, "C66": 33.7, "C15": 7.5, "C25": 7.2, "C35": -3.6, "C46": 0.5}, "density_g_per_cm3": 7.31, "hydrostatic_bulk_modulus_GPa": 181, "bulk_modulus_bounds_GPa": [181, 186], "shear_modulus_bounds_GPa": [63.4, 77.4], "universal_anisotropy_index": 1.1, "bulk_over_shear_modulus": 2.61, "young_moduli_along_x_y_z_GPa": [193, 142, 296], "linear_compressibilities_along_x_y_z_per_TPa": [1.53, 2.67, 1.32], "longitudinal_sound_speed_km_per_s": 6.16, "transverse_sound_speed_km_per_s": 3.1, "mean_sound_speed_km_per_s": 3.48, "debye_temperature_K": 442, "minimum_lattice_thermal_conductivity_W_per_m_K": 1.3}, "ground_state": {"method": "r²SCAN", "program": "dft", "energy_above_hull_meV_per_atom": 0, "magnetic_order": "none"}, "run_times": {"this_property": ["r²SCAN relaxation in a fixed cell for the elastic constants, 9 runs (32 atoms, 48 k-points): from 33 s (4 steps) to 2.0 min (7 steps) on 16 vCPUs (AMD EPYC), summing to 10 min."]}}